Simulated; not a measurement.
{"property": "segregation of a dopant, solute or vacancy to a planar fault", "host": "ZnO", "host_structure": "wurtzite", "fault": "I2 stacking fault on (0 0 0 1)", "guest": "Mg on a site of Zn, neutral", "series": ["Guests on sites of Zn at the I2 stacking fault on (0 0 0 1) in wurtzite ZnO"], "definition": "A segregation energy is that of the cell with the guest at a site, less that with it at the reference, 12.7 Å from the fault's middle. A negative one means that the fault binds the guest. The record is for this charge alone, which needn't be the stable one.", "method": "r²SCAN, with plane waves and PAW, in a fixed periodic cell of 240 sites, in which the faults lie 26 Å apart and the guest 11.2 Å from its images. The learned potential PET-MAD, which knows no charge, relaxed 24 starts, with the guest or its neighbours pushed off each site. r²SCAN relaxed every atom, from each ideal site, shaken and without symmetry. The plane waves faded out smoothly about a cutoff of 540 eV, with Gaussian smearing of 0.01 eV, and energies are taken to zero width. The k-mesh was 2×2×1, shifted off Γ. The DFT code's search for lower electronic states ran on each final structure, and included magnetic ones. HSE06 and PBEsol repeated the main sites as single points on r²SCAN's structures, at 510 and 510 eV. The structures were scaled by 0.999 for PBEsol, which brings the pure host to that functional's own volume. There is no spin–orbit coupling, and no vibration or temperature. Neighbours are listed out to 2.40 Å, or to 1.22 times the nearest one's distance if that is more.", "known_errors": "No segregation energy has been checked against a measurement. Wider or longer cells moved ten guests' energies by 0.003 eV (3%) on average, and at most by 0.019. A search with about three times the starts, and harder shakes, changed one of 32 cases drawn at random by over 0.01 eV: an interstitial H, by 0.08. None of those guests had a lone pair.", "segregation_energy_on_the_site_nearest_the_fault's_middle_eV": {"r2SCAN": 0.023, "HSE06": 0.024, "PBEsol": 0.022}, "agreement": "The methods agree on the sign. They span 0.002, or 9% of their mean size.", "lowest_site_near_the_fault": {"height_ang": -4.91, "segregation_energy_eV": {"r2SCAN": 0.001, "HSE06": 0.001, "PBEsol": 0.001}}, "sites": [{"height_ang": 0.32, "segregation_energy_eV": {"r2SCAN": 0.023, "HSE06": 0.024, "PBEsol": 0.022}, "r2SCAN": {"without_the_guest": {"stacking": "cubic", "neighbours_ang": "3 O at 1.972, 1 O at 1.982", "bader_charge_e": 1.28}, "neighbours_ang": "4 O at 1.965", "move_off_the_site_ang": 0.0, "bader_charge_e": 1.74, "gap_on_a_mesh_that_misses_the_band_edges_eV": 1.84}}, {"height_ang": -2.3, "segregation_energy_eV": {"r2SCAN": 0.007, "HSE06": 0.007, "PBEsol": 0.006}, "r2SCAN": {"without_the_guest": {"stacking": "cubic", "neighbours_ang": "3 O at 1.972, 1 O at 1.982", "bader_charge_e": 1.29}, "neighbours_ang": "3 O at 1.962, 1 O at 1.973", "move_off_the_site_ang": 0.01, "bader_charge_e": 1.74, "gap_on_a_mesh_that_misses_the_band_edges_eV": 1.84}}, {"height_ang": 2.93, "segregation_energy_eV": {"r2SCAN": 0.018}, "r2SCAN": {"without_the_guest": {"stacking": "hexagonal", "neighbours_ang": "3 O at 1.972, 1 O at 1.977", "bader_charge_e": 1.28}, "neighbours_ang": "4 O at 1.963", "move_off_the_site_ang": 0.01, "bader_charge_e": 1.74, "gap_on_a_mesh_that_misses_the_band_edges_eV": 1.84}}, {"height_ang": -4.91, "segregation_energy_eV": {"r2SCAN": 0.001, "HSE06": 0.001, "PBEsol": 0.001}, "r2SCAN": {"without_the_guest": {"stacking": "hexagonal", "neighbours_ang": "3 O at 1.971, 1 O at 1.977", "bader_charge_e": 1.29}, "neighbours_ang": "3 O at 1.962, 1 O at 1.969", "move_off_the_site_ang": 0.01, "bader_charge_e": 1.74, "gap_on_a_mesh_that_misses_the_band_edges_eV": 1.84}}, {"height_ang": 10.75, "segregation_energy_eV": {"r2SCAN": 0.0}, "r2SCAN": {"without_the_guest": {"stacking": "hexagonal", "neighbours_ang": "3 O at 1.971, 1 O at 1.977", "bader_charge_e": 1.29}, "neighbours_ang": "3 O at 1.962, 1 O at 1.969", "move_off_the_site_ang": 0.01, "bader_charge_e": 1.74, "gap_on_a_mesh_that_misses_the_band_edges_eV": 1.83}}, {"height_ang": -12.73, "role": "the reference", "stands_at_eV": 0.0, "r2SCAN": {"without_the_guest": {"stacking": "hexagonal", "neighbours_ang": "3 O at 1.971, 1 O at 1.977", "bader_charge_e": 1.29}, "neighbours_ang": "3 O at 1.962, 1 O at 1.969", "move_off_the_site_ang": 0.01, "bader_charge_e": 1.74, "gap_on_a_mesh_that_misses_the_band_edges_eV": 1.83}}], "change_in_the_fault's_energy_for_each_percent_of_those_sites_mJ_per_m2": {"about": "It's an estimate for dilute guests spread at random, with no segregation. One part sums the energies on the 4 atomic planes of Zn nearest the fault, and is uncertain by about 0.4, from the reference alone. The other is from the fault's own stress, as each per cent changes the lattice by −0%, taken as alike along all axes.", "r2SCAN": 0.9, "its_parts": {"from_the_sites": 0.9, "from_the_lattice": 0.0}}, "relaxation_volume_at_the_reference_from_the_cell's_pressure_r2SCAN_ang3": 0.0, "clean_fault_r2SCAN": {"energy_mJ_per_m2": 68.4, "expansion_along_the_normal_ang": 0.025, "volume_for_each_site_ang3": 11.82}, "perfect_crystal_r2SCAN": {"space_group": "P6_3mc (186)", "unstrained_cell_to_which_the_indices_refer": {"a_ang": 3.236, "b_ang": 3.236, "c_ang": 5.212, "alpha": 90.0, "beta": 90.0, "gamma": 120.0}, "bulk_modulus_at_fixed_shape_and_sites_GPa": 150, "unstrained_gap_eV": 1.26}, "structures_r2SCAN": {"about": "The atoms are those nearest the guest, in Å from it, with z along the fault's normal.", "cell_ang": [[9.707, -5.604, 0.0], [0.0, 11.208, 0.0], [-1.618, -0.934, 26.083]], "at_a_height_of_0.32_ang": ["Mg 0.000 0.000 0.000", "O -1.610 -0.929 -0.634", "O 0.000 1.859 -0.633", "O 1.610 -0.929 -0.633", "O 0.000 0.000 1.968", "Zn 1.614 0.932 2.614", "Zn -1.614 0.931 2.614", "Zn 0.000 -1.864 2.614", "Zn -1.623 -0.937 -2.615", "Zn 0.000 1.874 -2.615", "Zn 1.623 -0.937 -2.614", "Zn 3.235 -0.006 -0.008", "Zn -1.623 -2.799 -0.008", "Zn -1.612 2.805 -0.008", "Zn 1.613 2.805 -0.008", "Zn 1.623 -2.799 -0.008", "Zn -3.236 -0.006 -0.008"], "at_the_reference": ["Mg 0.000 0.000 0.000", "O -1.613 -0.931 -0.617", "O 1.613 -0.931 -0.617", "O 0.000 1.862 -0.617", "O 0.000 0.000 1.969", "Zn -1.626 -0.939 -2.593", "Zn 1.626 -0.939 -2.592", "Zn 0.000 1.877 -2.593", "Zn -1.612 -0.931 2.618", "O 0.000 0.000 -3.212", "Zn 1.612 -0.930 2.618", "Zn 0.000 1.861 2.618", "Zn 1.612 2.807 0.006", "Zn -1.625 -2.800 0.006", "Zn -3.237 -0.007 0.007", "Zn -1.613 2.807 0.007", "Zn 3.238 -0.007 0.006", "Zn 1.625 -2.800 0.007"]}, "run_times": ["r²SCAN relaxation of the perfect crystal, in the DFT code (4 atoms): 13 s on 8 vCPUs (AMD EPYC).", "r²SCAN relaxation of a fault, with single points of it and of the perfect crystal, in the DFT code (20 atoms): 61 s on 16 vCPUs (AMD EPYC).", "a search of a guest's sites and forms on the learned potential PET-MAD (240 atoms): 105 s on 16 vCPUs (Intel Xeon).", "r²SCAN runs of the wide cell without a guest, in the DFT code, 2 runs (240 atoms): 36 to 207 s each on 16 vCPUs (AMD EPYC).", "r²SCAN relaxation and single point of a guest at one site, in the DFT code, 6 runs (240 atoms): 322 to 951 s each on 16 vCPUs (AMD EPYC, Intel Xeon).", "HSE06 single points on r²SCAN's structures, in the DFT code (240 atoms): 119 s on one H100.", "PBEsol search for the perfect crystal's volume, in the DFT code (4 atoms): 4 s on 8 vCPUs (AMD EPYC).", "PBEsol single points on r²SCAN's structures, in the DFT code, 4 runs (240 atoms): 223 to 657 s each on 16 vCPUs (AMD EPYC, Intel Xeon, Intel Xeon 6975P-C)."]}